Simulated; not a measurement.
{"film": "amorphous In–Ga–Zn oxide (In:Ga:Zn = 5:1:3)", "defect": "one added O", "series": "Added O atoms in amorphous In–Ga–Zn oxide (In:Ga:Zn = 5:1:3), from site to site", "method": "Plane-wave PAW DFT in our DFT code, at the one k-point (¼, ¼, ¼) and at the film's own fixed lattice. r²SCAN found the structures, with the middle of a smooth cutoff at 330 eV in the searches and then at 540 eV. HSE06, DD-PBE0 and HISS are single points at those structures, at 510 eV. DD-PBE0 has 1/ε∞ = 0.255 of exact exchange, by the film's calculated ε∞, and HISS is a double range-separated hybrid. An even number of electrons was relaxed without spin, and then tested for a lower magnetic state in r²SCAN, but in the hybrids only at a peroxide's saddles with a narrow gap. \"HSE06, relaxed\" is no single point, but has each structure converged again in HSE06. At each charge DFT relaxed starting structures about the site. Where a first round of those gave a form of the wanted sort, with an even number of electrons, a learned potential proposed more. The lowest form of that sort was taken, which needn't be the lowest in the cell. Where hops were searched, it then settled, step by step, into any lower minimum that it reaches with its charge kept, either over less than 0.2 eV or, if that minimum is no hop away, by a way no higher than its lowest hop. The film wasn't annealed about it. At −2 the added O is an oxide ion like the rest, and is taken to be the one that is left over when all O are matched to the perfect film's sites by the least movement. At 0 two O are bonded, as a peroxide. The first starts lay within about 3.5 Å of the chosen O, and were followed wherever they relaxed to. The charge −1, which has one hole within 4.2 Å of the added O, was searched from their forms. A single hole counts as trapped if two atoms have at least 0.45 of its spin in r²SCAN, by Hirshfeld's moments. r²SCAN tends to spread a hole, and to distort the film too little about it. It may find none where a hybrid would, and the hybrids' single points may bind one too weakly. That, or a missed form, would make the correlation energy U too low. So a hole was also relaxed in HSE06 directly, with the metals pushed back from one O near the defect, and the spin set there. It began from r²SCAN's lowest minimum, or from the form with no hole, and r²SCAN's starts may include its result. In \"HSE06, relaxed\", levels and comparisons between sites take the lower of the two forms, unless that hole went over 4.2 Å away. Where it's over 0.1 eV the lower, those comparisons leave out the other methods' values that involve this charge, as a film's means always do. They leave out those values in every method where HSE06's hole didn't stay at the defect, and r²SCAN's lies over 0.2 eV above one that spread or went elsewhere. A hop moves the defect by over 1.5 Å, or changes which anions are bonded to each other. It keeps its charge all the way, and in r²SCAN has a barrier back of at least 0.15 eV. Ways on which the charge leaves for a band weren't aimed at, and don't count. An oxide ion often moves by pushing on the next, so any O within 3 Å of it may make that move. But where the spare's own place moves no more than 1.5 Å, it's called a rearrangement, and isn't ranked among the ion's hops. A peroxide's paths were searched without spin, so a lower one on which its two holes part would be missed. A hop's barrier is r²SCAN's highest saddle over the start, with no zero-point energy or correction for images. Where it has several, those within 0.1 eV of that one were tested too, and some lower ones, as where its prefactor is large. So was every saddle at which a peroxide's bond is over 1.6 Å long, or shared with a third O, as the hybrids raise those. Its rate adds the waiting time over any of them that lengthens the wait by a quarter or more in some method. An untested one may still be the slowest. A rate is along that one way, and counts no time in any minimum but the start. A hop's end may fall further. A single hop may be undone, so these aren't the activation energies of diffusion. Climbing-image nudged elastic bands (NEBs) ran towards the likeliest neighbouring minima. A saddle was sought at each hump, and any that converged was relaxed down both sides, until saddles, or NEBs with no hump, joined the two ends, or a few rounds had run. The lowest hops found are given, with each sort of end in turn. Rates are from harmonic transition-state theory with quantum modes and no thermal expansion, times Skodje and Truhlar's tunnelling factor for a parabolic barrier. A prefactor is one saddle's rate divided by exp(−barrier/kT), so it includes the zero-point energy, which the barrier leaves out. Every method's rate has r²SCAN's prefactor, in which any other mode within 15 cm⁻¹ of zero counts as 15. The modes are the whole cell's, at the lower cutoff. Structures and charges are r²SCAN's. A way that was still unjoined after a few rounds of NEBs was dropped, unless those put it under every joined hop, in which case more were run. In, Ga and Zn count as bonded to O, F or N within 2.65, 2.35 and 2.5 Å, and to Cl within 0.35 more. Two anions are bonded within 2.1 Å, or 2.3 with Cl. A metal's count of O leaves out an added O₂. Its bond to O is broken or made if it passes that length by 0.15 Å on both sides.", "film's_making": "The film is modelled by 6 cubic, periodic and stoichiometric cells of 168 atoms, with no surface and no hydrogen of their own. A learned potential cooled each from a melt, at 10 K/ps from 1,900 to 700 K, at no pressure. 2 more of this film's cells were dropped for beginning to crystallise. r²SCAN relaxed the cells to zero pressure, though a cube keeps a shear stress of about 1 GPa, and aged them: it put a vacancy (neutral, and +2) or a proton at each O, or a hydride beside each metal atom, relaxed, undid that and relaxed again, and kept any form that was over 0.04 eV lower with no O–O or metal–metal bond. A wider search can still find lower ones. A sputtered or ALD film isn't made so, and its structure may differ.", "known_errors": "At 14 sites of seven such defects in two compositions, r²SCAN's search was repeated with about twice the starts and paths. Two, of F and Cl in an O's place, found lower starts and hadn't ended. Of the others' 14 lowest barriers, eight stayed within 0.05 eV, and six fell, by 3 to 23%, so a lower hop is often missed. Converged again in cells four times as large, in r²SCAN at the lower cutoff, 13 barriers moved by 0.06 eV (root mean square; 4% of their mean), and one of them by about 20%. Another, which moves 26 atoms, didn't converge there. At the same structures, 94 r²SCAN barriers, none of them O₂'s, differed in VASP by 0.05 eV (root mean square; 4% of their mean), and the oxide ion's by 9%. Against the RPA at the same structures, 131 barriers of F, Cl, N₂ and the oxide ion differed by 8% in r²SCAN, 4% in HSE06, 5% in DD-PBE0 and 14% in HISS (root mean squares, over their mean of 1.3 eV). But 31 of a peroxide were on average 5% under the RPA's in r²SCAN, and 28% over it in HSE06, 33% in DD-PBE0 and 55% in HISS. These defects' prefactors weren't tested, and nor was the harmonic approximation.", "lab_check": "We know of no measured barrier or rate that is surely this defect's, so these values are unchecked.", "cell": {"atoms": "In40 Ga8 Zn24 O96", "side_Å": 12.97, "film's_density_g/cm³": 6.31}, "site": "cell 2, site 94, an O that was chosen at random, apart from its cell's others", "charges": [{"charge": "−2", "start": {"it_is": "an oxide ion", "its_anions": [{"atom": "O", "its_metals_(and_how_many_O_each_has)": "Zn at 1.87 Å (4 O), In at 2.08 Å (7 O), Zn at 2.14 Å (4 O), In at 2.31 Å (6 O)", "Bader_charge_e": -1.28}]}, "search": "43 relaxations at neighbouring places, 33 NEBs and 29 saddles, some of which may be the same", "hops": [{"hop": "the spare oxide ion moves on", "the_spare's_place_moves,_whichever_O_takes_it,_by_Å": 5.69, "saddles_on_the_way": 5, "film's_change": {"furthest_move": "O by 2.36 Å", "move_over_0.5_Å": "5 O, 1 Zn and 2 In", "bonds_broken": "8 In–O and 2 Zn–O", "bonds_made": "7 In–O and 2 Zn–O"}, "saddle": {"its_unstable_mode_moves_most": "O", "moving_O's_metals": "In at 2.00 Å (5 O), In at 2.03 Å (6 O)", "atoms_within_3.5_Å_of_the_moving_O_xyz": "O 0.00 0.00 0.00; In 1.72 -0.99 0.23; In -0.74 1.85 -0.34; O 0.60 -2.21 -1.38; In -0.21 -0.72 -2.57; O -1.90 0.48 -1.87; O -0.69 1.61 2.27; In -0.36 -0.32 2.86; Zn -0.45 -3.02 0.06; O 0.99 -2.57 1.37; O 2.50 0.36 1.78; O -2.67 1.63 0.43; O 0.88 3.08 0.52; In -3.19 -0.45 -0.44; O -2.25 -2.33 0.31", "imaginary_wavenumber_cm⁻¹": 163}, "end": {"it_is": "an oxide ion", "its_anions": [{"atom": "O", "its_metals_(and_how_many_O_each_has)": "In at 2.07 Å (5 O), In at 2.08 Å (5 O), In at 2.24 Å (6 O)", "Bader_charge_e": -1.29}]}, "end_over_the_start_eV": {"r²SCAN": 0.56, "HSE06": 0.55, "DD-PBE0": 0.56, "HISS": 0.58, "HSE06, relaxed": 0.54}, "barrier_eV": {"r²SCAN": 0.99, "HSE06": 1.02, "DD-PBE0": 1.03, "HISS": 1.11, "HSE06, relaxed": 0.98}, "barrier's_range_across_methods": {"eV": 0.12, "percent_of_their_mean": 12}, "zero-point_change_eV": -0.01, "rates": {"100 °C": {"prefactor_THz": 43.0, "log10_of_the_rate_per_second": {"r²SCAN": 0.2, "HSE06": -0.2, "DD-PBE0": -0.3, "HISS": -1.3, "HSE06, relaxed": 0.3}, "range_in_decades": 1.7}, "250 °C": {"prefactor_THz": 44.0, "log10_of_the_rate_per_second": {"r²SCAN": 4.1, "HSE06": 3.8, "DD-PBE0": 3.7, "HISS": 3.0, "HSE06, relaxed": 4.2}, "range_in_decades": 1.2}, "400 °C": {"prefactor_THz": 45.0, "log10_of_the_rate_per_second": {"r²SCAN": 6.2, "HSE06": 6.0, "DD-PBE0": 5.9, "HISS": 5.4, "HSE06, relaxed": 6.3}, "range_in_decades": 0.9}}}, {"hop": "the spare oxide ion moves on", "the_spare's_place_moves,_whichever_O_takes_it,_by_Å": 4.15, "saddles_on_the_way": 2, "film's_change": {"furthest_move": "O by 2.76 Å", "move_over_0.5_Å": "7 O, 3 Zn and 3 In", "bonds_broken": "5 In–O and 4 Zn–O", "bonds_made": "2 In–O and 5 Zn–O"}, "saddle": {"its_unstable_mode_moves_most": "O", "moving_O's_metals": "Zn at 1.88 Å (4 O), In at 2.13 Å (6 O), In at 2.54 Å (6 O)", "atoms_within_3.5_Å_of_the_moving_O_xyz": "O 0.00 0.00 0.00; Zn 0.22 -1.86 -0.05; In -1.90 0.86 -0.43; In 0.61 0.03 2.46; In 0.99 0.82 -2.48; O -0.71 2.03 -1.80; O 2.17 -1.07 1.43; O 1.28 1.93 1.70; O 2.11 1.76 -1.01; O -1.57 -2.38 0.72; In 2.89 0.77 0.62; In 0.62 3.01 -0.23; O -3.05 0.24 1.23; O -1.25 2.97 0.75; O -2.83 -0.55 -1.89", "imaginary_wavenumber_cm⁻¹": 123}, "end": {"it_is": "an oxide ion", "its_anions": [{"atom": "O", "its_metals_(and_how_many_O_each_has)": "Zn at 1.87 Å (4 O), Zn at 2.02 Å (4 O), Zn at 2.04 Å (4 O), In at 2.18 Å (6 O)", "Bader_charge_e": -1.28}]}, "end_over_the_start_eV": {"r²SCAN": 1.23, "HSE06": 1.26, "DD-PBE0": 1.27, "HISS": 1.43, "HSE06, relaxed": 1.26}, "barrier_eV": {"r²SCAN": 1.42, "HSE06": 1.38, "DD-PBE0": 1.39, "HISS": 1.45, "HSE06, relaxed": 1.38}, "barrier's_range_across_methods": {"eV": 0.07, "percent_of_their_mean": 5}, "zero-point_change_eV": 0.0, "other_saddles_that_slow_it": [{"over_r²SCAN's_highest_eV": {"r²SCAN": -0.01, "HSE06": 0.03, "DD-PBE0": 0.04, "HISS": 0.16}, "imaginary_wavenumber_cm⁻¹": 77, "zero-point_change_eV": -0.07, "prefactor_THz": {"100 °C": 200.0, "250 °C": 160.0, "400 °C": 150.0}}], "rates": {"100 °C": {"prefactor_THz": 9.4, "log10_of_the_rate_per_second": {"r²SCAN": -6.2, "HSE06": -5.8, "DD-PBE0": -5.9, "HISS": -7.5, "HSE06, relaxed": -5.7}, "range_in_decades": 1.7}, "250 °C": {"prefactor_THz": 9.8, "log10_of_the_rate_per_second": {"r²SCAN": -0.7, "HSE06": -0.4, "DD-PBE0": -0.4, "HISS": -1.5, "HSE06, relaxed": -0.4}, "range_in_decades": 1.1}, "400 °C": {"prefactor_THz": 9.9, "log10_of_the_rate_per_second": {"r²SCAN": 2.4, "HSE06": 2.6, "DD-PBE0": 2.5, "HISS": 1.8, "HSE06, relaxed": 2.6}, "range_in_decades": 0.8}}, "notes": ["Its rates count the other saddle given too, while the barrier and the prefactor beside them are those of r²SCAN's highest alone. A height over it is from single points at both saddles, as the search left them, with spin tested only at a narrow gap. Relaxed HSE06 takes HSE06's.", "Much of the cell rearranges on the way, so its barrier and prefactor may depend strongly on the cell's size."]}], "barriers_of_the_other_hops_that_were_found,_in_r²SCAN_at_the_lower_cutoff_eV": [1.5, 1.63, 1.84, 1.9, 2.42], "notes": ["While its hops were searched, it settled 0.11 eV under the first search's lowest form, in r²SCAN, and they start from there."]}, {"charge": "0", "start": {"it_is": "a peroxide ion", "bonds": ["O–O at 1.474 Å"], "its_anions": [{"atom": "O", "its_metals_(and_how_many_O_each_has)": "Zn at 2.00 Å (5 O), In at 2.16 Å (6 O)", "Bader_charge_e": -0.69}, {"atom": "O", "its_metals_(and_how_many_O_each_has)": "Zn at 1.99 Å (4 O), In at 2.21 Å (6 O), In at 2.31 Å (6 O)", "Bader_charge_e": -0.73}]}, "search": "36 relaxations at neighbouring places, 24 NEBs and 26 saddles, some of which may be the same", "hops": [{"hop": "the O–O bond passes to another pair of O", "saddles_on_the_way": 1, "film's_change": {"furthest_move": "O by 2.11 Å", "move_over_0.5_Å": "2 O", "bonds_broken": "2 Zn–O", "bonds_made": "3 In–O and 1 Zn–O"}, "saddle": {"its_unstable_mode_moves_most": "O", "bonds": ["O–O at 1.829 Å", "O–O at 1.960 Å"], "its_anions": [{"atom": "O", "its_metals_(and_how_many_O_each_has)": "Zn at 1.93 Å (4 O), In at 2.23 Å (7 O)", "Bader_charge_e": -0.63}, {"atom": "O", "its_metals_(and_how_many_O_each_has)": "In at 2.05 Å (4 O), Zn at 2.05 Å (4 O), In at 2.13 Å (6 O)", "Bader_charge_e": -0.96}, {"atom": "O", "its_metals_(and_how_many_O_each_has)": "Zn at 1.93 Å (4 O), In at 2.18 Å (6 O), In at 2.29 Å (6 O), In at 2.53 Å (7 O)", "Bader_charge_e": -1.08}], "moving_O's_metals": "Zn at 1.93 Å (4 O), In at 2.23 Å (7 O)", "atoms_within_3.5_Å_of_the_moving_O_xyz": "O 0.00 0.00 0.00; O 0.75 1.15 -1.21; Zn -0.85 -1.03 -1.39; O 0.24 -1.35 1.40; In -0.84 0.90 1.86; O 2.31 -1.14 -0.53; O 1.44 1.34 1.87; Zn 1.84 -0.27 -2.21; In 2.36 -0.53 1.64; In 1.36 2.71 0.10; O -0.69 2.82 0.89; O 0.07 -0.78 -3.03; O -0.53 -2.94 -0.92; In 1.19 -2.94 0.25; O -2.78 -1.23 -1.13; O -2.58 1.68 -1.35; O -2.96 0.64 1.64; In -0.19 1.99 -2.83", "imaginary_wavenumber_cm⁻¹": 364}, "end": {"it_is": "a peroxide ion", "bonds": ["O–O at 1.511 Å"], "its_anions": [{"atom": "O", "its_metals_(and_how_many_O_each_has)": "In at 2.11 Å (6 O), In at 2.15 Å (6 O), Zn at 2.45 Å (5 O)", "Bader_charge_e": -0.69}, {"atom": "O", "its_metals_(and_how_many_O_each_has)": "Zn at 1.93 Å (4 O), In at 2.43 Å (7 O), In at 2.48 Å (6 O)", "Bader_charge_e": -0.7}]}, "end_over_the_start_eV": {"r²SCAN": 0.58, "HSE06": 0.66, "DD-PBE0": 0.66, "HISS": 0.76, "HSE06, relaxed": 0.66}, "barrier_eV": {"r²SCAN": 1.51, "HSE06": 1.93, "DD-PBE0": 1.95, "HISS": 2.25, "HSE06, relaxed": 1.92}, "barrier's_range_across_methods": {"eV": 0.75, "percent_of_their_mean": 39}, "zero-point_change_eV": -0.04, "rates": {"100 °C": {"prefactor_THz": 21.0, "log10_of_the_rate_per_second": {"r²SCAN": -7.0, "HSE06": -12.7, "DD-PBE0": -13.0, "HISS": -17.1, "HSE06, relaxed": -12.6}, "range_in_decades": 10.1}, "250 °C": {"prefactor_THz": 18.0, "log10_of_the_rate_per_second": {"r²SCAN": -1.3, "HSE06": -5.3, "DD-PBE0": -5.5, "HISS": -8.5, "HSE06, relaxed": -5.3}, "range_in_decades": 7.2}, "400 °C": {"prefactor_THz": 17.0, "log10_of_the_rate_per_second": {"r²SCAN": 1.9, "HSE06": -1.2, "DD-PBE0": -1.4, "HISS": -3.6, "HSE06, relaxed": -1.2}, "range_in_decades": 5.6}}}], "barriers_of_the_other_hops_that_were_found,_in_r²SCAN_at_the_lower_cutoff_eV": [1.79, 1.89, 1.96, 1.97], "notes": ["In r²SCAN, HSE06, DD-PBE0, HISS and relaxed HSE06, another charge's lowest form lies under the top of every hop that was found, so it may sooner change its charge in a film that has free electrons. Doing so in place may take more."]}], "note_on_the_runs": "A run of rough relaxations has up to four, with the time of all and the steps of the longest.", "run_times": ["rough r²SCAN relaxations of a search, in our DFT code, 21 runs (169 atoms): 385 to 2,109 s each on 4 vCPUs (AMD EPYC, AMD EPYC 9755, Intel Xeon).", "rough r²SCAN bands, with their saddles and descents, in our DFT code, 57 runs (169 atoms): 175 to 4,071 s each on 4 vCPUs (AMD EPYC, AMD EPYC 9755, Intel Xeon).", "r²SCAN saddle search and single point, in our DFT code, 3 runs (169 atoms): 277 to 617 s each on 8 vCPUs (AMD EPYC 9755, Intel Xeon).", "single points in HSE06, DD-PBE0, HISS, with the search for lower states, in our DFT code, 6 runs (169 atoms): 38 to 58 s each on one H100.", "HSE06 saddle search and single point, in our DFT code, 3 runs (169 atoms): 28 to 33 s each on one H100.", "r²SCAN relaxation and single point, in our DFT code, 3 runs (169 atoms): 219 to 271 s each on 8 vCPUs (AMD EPYC 9755).", "HSE06 relaxation and single point, in our DFT code, 3 runs (169 atoms): 24 to 26 s each on one H100.", "the whole cell's rough r²SCAN force constants, by finite differences, in our DFT code, 6 runs (169 atoms): 190 to 227 s each on one H100.", "single points in r²SCAN, HSE06, DD-PBE0, HISS, with the search for lower states, in our DFT code, 2 runs (169 atoms): 42 to 46 s each on one H100."]}